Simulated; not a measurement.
{"film": "amorphous In–Sn–Zn oxide (In:Sn:Zn = 3:1:2)", "defect": "one H in an oxygen vacancy", "series": "Single H atoms in oxygen vacancies in amorphous In–Sn–Zn oxide (In:Sn:Zn = 3:1:2), from site to site", "method": "Plane-wave PAW DFT in our DFT code, at the one k-point (¼, ¼, ¼) and at the film's own fixed lattice. r²SCAN found the structures, with the middle of a smooth cutoff at 330 eV in the searches and then at 540 eV. HSE06, DD-PBE0 and HISS are single points at those structures, at 510 eV. DD-PBE0 has 1/ε∞ = 0.251 of exact exchange, by the film's calculated ε∞, and HISS is a double range-separated hybrid. An even number of electrons was relaxed without spin, and then tested for a lower magnetic state in r²SCAN, but in the hybrids only at saddles with a narrow gap. \"HSE06, relaxed\" is no single point, but has each structure converged again in HSE06. At each charge DFT relaxed starting structures about the site, and for a full shell that stayed there a learned potential proposed more. The lowest form at the site was taken, which needn't be the lowest in the cell. Where hops were searched, it then settled, step by step, into any lower minimum that it reaches with its electrons kept, either over less than 0.2 eV or, if that minimum is no hop away, by a way no higher than its lowest hop. Values are for the settled form unless they say otherwise. Only forms with the H on metal were searched, and a hydroxyl beside trapped electrons may lie lower, as one did by 1.1 eV in r²SCAN in a cell of amorphous SnO₂. Further electrons count as the defect's if a metal within 4.2 Å of the H has a good share of them, so their trap may be a new bond beside it. Some starts at −1 moved metals, an O or the H by 1 to 3 Å to make room for one, and how fast such a form arises is unknown. The learned potential followed up only the first round of those starts, and only where that gave a new or lower form. A hop moves an O or H by over 1.5 Å to another site, or changes what an H is bonded to. It keeps any trapped electrons at every minimum and saddle on its way, and in r²SCAN has a barrier back of at least 0.15 eV. Its barrier is r²SCAN's highest saddle over the start, with no zero-point energy or correction for images. Where it has several, those within 0.1 eV of that one were tested too, and some lower ones, as where its prefactor is large. Its rate adds the waiting time over any of them that lengthens the wait by a quarter or more in some method. An untested one may still be the slowest. A rate is along that one way, and counts no time in any minimum but the start. A hop's end may fall further. A single hop may be undone, so these aren't the activation energies of diffusion. Climbing-image nudged elastic bands (NEBs) ran towards the likeliest neighbouring minima. A saddle was sought at each hump, and any that converged was relaxed down both sides, until saddles, or NEBs with no hump, joined the two ends, or a few rounds had run. The lowest hops found are given, with each sort of end in turn. Rates are from harmonic transition-state theory with quantum modes and no thermal expansion, times Skodje and Truhlar's tunnelling factor for a parabolic barrier. A prefactor is one saddle's rate divided by exp(−barrier/kT), so it includes the zero-point energy, which the barrier leaves out. Every method's rate has r²SCAN's prefactor, in which any other mode within 15 cm⁻¹ of zero counts as 15. The modes are the whole cell's, at the lower cutoff. Structures and charges are r²SCAN's. A metal counts as bonded to O and to H within 2.65 and 2.45 Å for In, 2.6 and 2.35 Å for Sn and 2.5 and 2.25 Å for Zn. A bond to O is broken or made if it passes that by 0.15 Å on both sides. Coordinates are in Å from the O, the vacant site, the H or the middle of two H.", "film's_making": "The film is modelled by 6 cubic and periodic cells of 145 atoms, with no surface and no hydrogen of their own. They're fully oxidised (In at +3, Sn at +4, Zn at +2), so no cation dopes them, and they have no carriers. A learned potential cooled each from a melt, at 30 K/ps from 1,900 to 700 K, at no pressure. Its cations began mixed at random, and cells so small can't show whether they would separate. r²SCAN relaxed the cells to zero pressure, though a cube keeps a shear stress, mostly of 1 to 2 GPa, and aged them: it put a vacancy (neutral, and +2) or a proton at each O, or a hydride beside each metal atom, relaxed, undid that and relaxed again, and kept forms that were over 0.04 eV lower with no O–O or metal–metal bond. A wider search can still find lower ones. A sputtered or ALD film isn't made so, and its structure may differ.", "known_errors": "A random sample of defects was repeated, across some tens of amorphous oxides of In or Sn with various other cations. At the same structures, 55 r²SCAN barriers differed in VASP by 0.04 eV (root mean square; 5% of their mean). Against the RPA at the same structures, 227 barriers differed by 14% of their mean in r²SCAN, 8% in HSE06, 7% in DD-PBE0 and 18% in HISS (root mean squares). On average r²SCAN's were 7% lower, and HISS's 7% higher. The following tests are of the same methods in amorphous In–Ga–Zn oxides, and not in this film. At 34 sites r²SCAN's search was repeated with twice the effort and another seed. Of their 50 lowest barriers, 37 stayed within 0.05 eV. The rest moved by a median of 24%, and three several-fold, mostly as the defect began in another form. At the full cutoff and with opposite finite differences, 12 hops' r²SCAN prefactors moved by 0.08 of a decade (root mean square; 20%), but the harmonic approximation itself wasn't tested. Converged again in cells eight times as large, in r²SCAN at the lower cutoff, 61 barriers moved by 0.10 eV (root mean square; 12% of their mean), and most where the defect rearranges the film widely. Nine more had saddles whose filled level lay over r²SCAN's conduction edge or within 0.3 eV of it, and at least four of those ionised. Even with their electrons kept at the defect, the nine fell by 25% on average (17% in HSE06 at those structures), and two by over 75%.", "lab_check": "Nothing that this method gives for defects in this film has been checked against measurements. Against six measured amorphous oxides with Sn or Mg, HSE06's gaps were on average 31% too narrow, and HISS's and DD-PBE0's 12 and 15% off (root mean squares). What follows is of the same method in oxides of In, Ga and Zn alone. We found no measured barrier or rate that is known to be this defect's, so these values are unchecked. Models of films' anneals and transistors' drift that were built on like calculations have missed their tests against measurements.", "cell": {"atoms": "In30 Sn10 Zn20 O85", "side_Å": 12.26, "film's_density_g/cm³": 6.55}, "site": "cell 1, site 123 (In3), an O that was chosen at random, apart from its cell's others", "charges": [{"charge": "+1", "start": {"vacant_O_site_in_the_perfect_film": {"its_metals_(and_how_many_O_each_has)": "In at 2.02 Å (5 O), In at 2.04 Å (4 O), In at 2.05 Å (5 O)", "Bader_charge_e": -1.26, "electron's_potential_energy_over_the_mean_at_O_eV": -0.04}, "hydrogen_is": "H on metal", "hydrogen": [{"nearest_O_Å": 2.658, "its_metals": "In at 1.83 Å (4 O), In at 1.84 Å (5 O)", "Bader_charge_e": -0.41}]}, "search": "36 relaxations at neighbouring places, 33 NEBs and 36 saddles", "hops": [{"hop": "from H on metal to a hydroxyl", "saddles_on_the_way": 1, "H_moves_Å": [2.63], "film's_change": {"furthest_move": "In by 0.30 Å"}, "saddle": {"its_unstable_mode_moves_most": "H", "hydrogen": [{"nearest_O_Å": 1.664, "its_metals": "In at 1.88 Å (4 O), In at 2.03 Å (5 O)", "Bader_charge_e": -0.14}], "atoms_within_3.5_Å_of_the_moving_H_xyz": "H 0.00 0.00 0.00; O -1.34 -0.09 0.98; In 0.24 1.30 -1.34; In 1.86 -0.50 0.65; O 0.54 -2.22 0.53; O -0.16 2.43 0.51; O -0.76 -1.35 -2.37; O 0.88 0.09 2.75; Zn -1.93 1.89 1.20; Zn 0.67 1.99 2.32; Sn -0.51 -2.91 -1.06; O 2.75 1.39 1.19; In -1.16 -0.46 3.12; In -3.29 -0.58 0.45; O -1.62 1.84 -2.38", "imaginary_wavenumber_cm⁻¹": 967}, "end": {"hydrogen_is": "a hydroxyl", "hydrogen": [{"nearest_O_Å": 0.992, "next_O_Å": 1.63, "between_those_O_Å": 2.6, "nearest_O's_metals": "In at 2.12 Å (6 O), In at 2.23 Å (6 O), Zn at 2.28 Å (4 O)", "Bader_charge_e": 0.62}], "trapped_electrons": {"of_the_highest_filled_level": "In with 4 O has 18% (and gains 0.50 e), In with 4 O has 17% (and gains 0.52 e)", "closest_of_those_metals": "In–In at 2.86 Å, against 3.32 in the perfect film"}}, "end_over_the_start_eV": {"r²SCAN": -1.24, "HSE06": -1.33, "DD-PBE0": -1.32, "HISS": -1.19}, "barrier_eV": {"HSE06": 0.62, "DD-PBE0": 0.63, "HISS": 0.76, "HSE06, relaxed": 0.63}, "barrier's_range_across_methods": {"eV": 0.15, "percent_of_their_mean": 24}, "zero-point_change_eV": -0.07, "rates": {"100 °C": {"prefactor_THz": 100.0, "log10_of_the_rate_per_second": {"r²SCAN": 5.8, "HSE06": 5.6, "DD-PBE0": 5.6, "HISS": 3.8, "HSE06, relaxed": 5.5}, "range_in_decades": 2.1, "H's_rate_over_D's": 2.6}, "250 °C": {"prefactor_THz": 50.0, "log10_of_the_rate_per_second": {"r²SCAN": 7.9, "HSE06": 7.7, "DD-PBE0": 7.7, "HISS": 6.4, "HSE06, relaxed": 7.6}, "range_in_decades": 1.5, "H's_rate_over_D's": 1.9}, "400 °C": {"prefactor_THz": 38.0, "log10_of_the_rate_per_second": {"r²SCAN": 9.0, "HSE06": 8.9, "DD-PBE0": 8.9, "HISS": 7.9, "HSE06, relaxed": 8.8}, "range_in_decades": 1.2, "H's_rate_over_D's": 1.7}}, "notes": ["At the end, relaxing in HSE06 led to another structure, with a move of 0.6 Å, so that has no value."]}, {"hop": "from H on metal to a hydroxyl", "saddles_on_the_way": 1, "H_moves_Å": [1.74], "film's_change": {"furthest_move": "In by 1.02 Å", "move_over_0.5_Å": "2 In and 3 O", "bonds_broken": "3 In–O and 1 Zn–O", "bonds_made": "4 In–O and 1 Zn–O"}, "saddle": {"its_unstable_mode_moves_most": "H", "hydrogen": [{"nearest_O_Å": 1.552, "its_metals": "In at 1.94 Å (4 O), In at 2.01 Å (5 O)", "Bader_charge_e": -0.12}], "atoms_within_3.5_Å_of_the_moving_H_xyz": "H 0.00 0.00 0.00; O 0.65 1.28 -0.58; In -1.94 0.03 0.03; In 0.34 -1.22 1.56; O 1.06 0.70 2.28; O -0.82 0.15 -2.64; In 1.37 2.37 0.98; O -1.86 1.66 1.52; O 2.17 -2.10 0.42; Sn 0.82 1.44 -2.57; In 2.06 -1.80 -1.62; O -2.43 -1.88 -1.18; O -1.12 -2.86 1.52; O 1.97 -0.20 -2.82", "imaginary_wavenumber_cm⁻¹": 1032}, "end": {"hydrogen_is": "a hydroxyl", "hydrogen": [{"nearest_O_Å": 0.977, "next_O_Å": 2.51, "between_those_O_Å": 2.81, "nearest_O's_metals": "Sn at 2.05 Å (6 O), In at 2.09 Å (5 O)", "Bader_charge_e": 0.52}], "trapped_electrons": {"of_the_highest_filled_level": "In with 4 O has 16% (and gains 0.56 e), In with 4 O has 14% (and gains 0.50 e)", "closest_of_those_metals": "In–In at 2.86 Å, against 3.32 in the perfect film"}}, "end_over_the_start_eV": {"r²SCAN": -0.47, "HSE06": -0.65, "DD-PBE0": -0.65, "HISS": -0.67, "HSE06, relaxed": -0.64}, "barrier_eV": {"HSE06": 0.72, "DD-PBE0": 0.72, "HISS": 0.84, "HSE06, relaxed": 0.73}, "barrier's_range_across_methods": {"eV": 0.13, "percent_of_their_mean": 17}, "zero-point_change_eV": -0.07, "rates": {"100 °C": {"prefactor_THz": 670.0, "log10_of_the_rate_per_second": {"r²SCAN": 5.3, "HSE06": 5.2, "DD-PBE0": 5.1, "HISS": 3.5, "HSE06, relaxed": 5.0}, "range_in_decades": 1.7, "H's_rate_over_D's": 3.0}, "250 °C": {"prefactor_THz": 320.0, "log10_of_the_rate_per_second": {"r²SCAN": 7.7, "HSE06": 7.6, "DD-PBE0": 7.5, "HISS": 6.4, "HSE06, relaxed": 7.5}, "range_in_decades": 1.2, "H's_rate_over_D's": 2.0}, "400 °C": {"prefactor_THz": 230.0, "log10_of_the_rate_per_second": {"r²SCAN": 9.1, "HSE06": 9.0, "DD-PBE0": 9.0, "HISS": 8.1, "HSE06, relaxed": 8.9}, "range_in_decades": 1.0, "H's_rate_over_D's": 1.8}}}, {"hop": "H moves among the metals", "saddles_on_the_way": 1, "H_moves_Å": [4.57], "film's_change": {"furthest_move": "In by 1.04 Å", "move_over_0.5_Å": "1 In and 1 O", "bonds_made": "1 In–O"}, "saddle": {"its_unstable_mode_moves_most": "H", "hydrogen": [{"nearest_O_Å": 2.175, "its_metals": "Zn at 1.80 Å (4 O), In at 1.85 Å (4 O), In at 2.08 Å (6 O)", "Bader_charge_e": -0.39}], "imaginary_wavenumber_cm⁻¹": 204}, "end": {"hydrogen_is": "H on metal", "hydrogen": [{"nearest_O_Å": 2.316, "its_metals": "In at 1.86 Å (4 O), In at 1.93 Å (6 O)", "Bader_charge_e": -0.42}]}, "end_over_the_start_eV": {"r²SCAN": 1.83, "HSE06": 1.81, "DD-PBE0": 1.82, "HISS": 1.88, "HSE06, relaxed": 1.84}, "barrier's_range_across_methods": {"eV": 0.42, "percent_of_their_mean": 16}, "zero-point_change_eV": -0.06, "rates": {"100 °C": {"prefactor_THz": 40.0, "log10_of_the_rate_per_second": {"r²SCAN": -20.5, "HSE06": -22.2, "DD-PBE0": -22.4, "HISS": -26.1, "HSE06, relaxed": -22.3}, "range_in_decades": 5.7, "H's_rate_over_D's": 1.3}, "250 °C": {"prefactor_THz": 34.0, "log10_of_the_rate_per_second": {"r²SCAN": -10.8, "HSE06": -12.0, "DD-PBE0": -12.1, "HISS": -14.8, "HSE06, relaxed": -12.1}, "range_in_decades": 4.0, "H's_rate_over_D's": 1.3}, "400 °C": {"prefactor_THz": 31.0, "log10_of_the_rate_per_second": {"r²SCAN": -5.4, "HSE06": -6.4, "DD-PBE0": -6.4, "HISS": -8.5, "HSE06, relaxed": -6.4}, "range_in_decades": 3.1, "H's_rate_over_D's": 1.2}}}]}], "note_on_the_runs": "A run of rough relaxations has up to four, with the time of all and the steps of the longest.", "run_times": ["rough r²SCAN relaxations of a search, in our DFT code, 9 runs (145 atoms): 374 to 1,117 s each on 4 vCPUs (AMD EPYC, Intel Xeon).", "rough r²SCAN bands, with their saddles and descents, in our DFT code, 33 runs (145 atoms): 217 to 4,017 s each on 4 vCPUs (AMD EPYC, Intel Xeon).", "r²SCAN saddle search and single point, in our DFT code, 3 runs (145 atoms): 204 to 296 s each on 8 vCPUs (AMD EPYC, Intel Xeon).", "single points in HSE06, DD-PBE0, HISS, with the search for lower states, in our DFT code, 6 runs (145 atoms): 37 to 72 s each on one H100.", "HSE06 saddle search and single point, in our DFT code, 3 runs (145 atoms): 27 to 41 s each on one H100.", "r²SCAN relaxation and single point, in our DFT code, 3 runs (145 atoms): 200 to 428 s each on 8 vCPUs (Intel Xeon).", "HSE06 relaxation and single point, in our DFT code, 3 runs (145 atoms): 25 to 32 s each on one H100.", "the whole cell's rough r²SCAN force constants, by finite differences, in our DFT code, 4 runs (145 atoms): 143 to 192 s each on one H100."]}